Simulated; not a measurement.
{"formula": "Rb2RhTe3O12", "space_group": "R-3m", "property": "a calculation that gave no result", "of": {"calculation": "magnetocrystalline anisotropy", "settings": {"functional": "r2SCAN", "self-consistent": false}}, "method": {"name": "magnetocrystalline anisotropy, for the crystal as relaxed in r²SCAN", "program": "dft"}, "notes": ["The remaining notes are on the crystal's structure and ground state.", "The magnetic orders were compared without spin–orbit coupling, which is strong on Rh, and can change which is lowest.", "r²SCAN can choose the wrong magnetic order, or give one to a crystal that really has none."], "caution": "The crystal's structure or ground state is in some doubt; see the notes after the results.", "structure": {"cell": {"a": 7.223, "c": 17.16}, "sites": [["Rb", "6c", 0, 0, 0.3734], ["Rh", "3a", 0, 0, 0], ["Te", "9d", 0.5, 0, 0.5], ["O", "18h", 0.1309, 0.8691, 0.1902], ["O", "18h", 0.1354, 0.8646, 0.9409]], "relaxed_in": "r²SCAN", "starting_structure": "a guess, made by putting other elements into another crystal's structure, and relaxing or resizing it with learned potentials"}, "ground_state": {"method": "r²SCAN", "program": "dft", "energy_above_hull_meV_per_atom": 0, "magnetic_order": "antiferromagnetic"}, "notes_on_the_results": {"notes": ["The anisotropy is not settled, since second variation couldn't be solved, and self-consistent runs alone aren't made for an order of so low a symmetry. The finest k-mesh has 32 points, with a smearing of 0.05 eV.", "The remaining notes are on the crystal's structure and ground state.", "A distortion to a lower symmetry strains the crystal by up to 0.3% and shifts atoms by up to 0.09 Å, which is averaged out in the structure that is given.", "The ground state's band edges weren't searched for again with spin–orbit coupling, so its gap with that may be too wide.", "Without a U, the gap in r²SCAN of a compound with moments on an open d shell can be several times too narrow."]}, "run_times": {"this_calculation": ["r²SCAN single point with force-theorem magnetic anisotropy, stopped by an error (36 atoms, 32 k-points, spin-polarised): 47 s on 16 vCPUs (AMD EPYC).", "r²SCAN single point (36 atoms, 32 k-points, spin-polarised): 32 s on 16 vCPUs (Intel Xeon).", "pymatgen, Ewald sums of magnetic dipoles: 1 s on 4 vCPUs (AMD EPYC).", "Together these used 21 vCPU-minutes."]}}